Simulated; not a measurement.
{"series": "Ta clusters on bare β-Si₃N₄(0001)", "what_changes": "the number of atoms", "about": "These values are gathered from the members' own records, and the series may have further members that aren't given here. A pair of members is compared in the methods that have both. The methods disagree on it if two put it in opposite orders, each by more than any stated margin, and it's otherwise too close to tell if one is within that margin. Signs are counted likewise. A percentage is null where the mean size is within the margin. Agreement between methods doesn't show that they're right.", "quantities": [{"quantity": "heaped less flat, for the whole cluster (positive if flat is lower), in eV", "methods_and_checks": ["Slab DFT in our DFT code, on the lowest flat and heaped clusters that a search with learned potentials and DFT found. Each semilocal method relaxed those, and any hybrid's or VASP's values are single points. A positive binding is a gain. One that breaks or much stretches a bond of the slab counts as reacted, and is used only where no other was found, or where most clusters react. A cluster is heaped if an atom sits on top of others, or stands over 1.2 Å above one and clearly further from the slab, so an upright one counts. Any other is called flat, and can be tilted, puckered or even three-dimensional. Either may be a saddle. This method missed our own marks against measurements. In r²SCAN+rVV10, dimers' binding on metals had a median error of 47% (0.09 eV; always guessing the measured median gives 34%), too strong in 6 of 14, with the right sign in 10 of 11 changes over 0.1 eV. Lone atoms' binding, nearly all on metals, had a median error of 26% (0.53 eV; always guessing the measured median gives 15%), too strong in 21 of 26, with the right sign in 48 of 62 changes over 0.1 eV. Whether the flat cluster of six is the lower gave the observed wetting in 50 of 59 pairs, and wrongly said 'wets' in 9 and 'does not wet' in 0, while guessing that metals alone are wetted gets 50. No nitride, silica or passivated face was among these. The search can miss a form's lowest cluster, and the slab, its mesh or a sheet's cell can be too small. A search of twice the effort from another seed, on 25 random pairs whose surface mostly stays intact, ended over 0.1 eV lower for 8 of 129 structures and as much higher for 1 (by at most 1.2 eV, or 11% of that one's binding against free atoms). It found 6 forms that the first hadn't, and missed 3. With a denser mesh (and a metal one layer thicker) or a wider sheet, the binding per atom of 12 clusters of four against free atoms moved by at most 0.09 eV (2%). Heaped less flat moved by at most 0.11 eV (10% of its mean size), but for one case whose new search missed the lowest heap, by 2.0 eV."], "members": [{"member": "2 atoms", "note": "Its flat form's atoms differ in height by 1.3 Å, so that form isn't a level layer. Its heaped form reaches 1.5 Å deeper than the flat one, into the surface or a hollow of it, and so isn't a mound on top. Its own record lists doubts.", "r²SCAN+rVV10": 0.4, "PBEsol": 0.04, "rev-vdW-DF2": 0.19, "HSE06+D3(BJ)": 0.25}, {"member": "3 atoms", "note": "Its own record lists doubts.", "r²SCAN+rVV10": 4.16, "PBEsol": 4.08, "rev-vdW-DF2": 3.81}, {"member": "4 atoms", "note": "Its heaped form reaches 1.4 Å deeper than the flat one, into the surface or a hollow of it, and so isn't a mound on top. Its own record lists doubts.", "r²SCAN+rVV10": -0.4, "HSE06+D3(BJ)": -0.66}, {"member": "5 atoms", "note": "Its flat form's atoms differ in height by 1.1 Å, so that form isn't a level layer. A reacted structure lies 0.6 eV lower in r²SCAN+rVV10. Its own record lists doubts.", "r²SCAN+rVV10": 1.51}, {"member": "6 atoms", "note": "Its flat form's atoms differ in height by 1.5 Å, so that form isn't a level layer. Its heaped form reaches 1.4 Å deeper than the flat one, into the surface or a hollow of it, and so isn't a mound on top. A reacted structure lies 1.9 eV lower in r²SCAN+rVV10. Its own record lists doubts.", "r²SCAN+rVV10": 0.75, "HSE06+D3(BJ)": 0.44}], "agreement": {"margin": 0.05, "all methods": {"on_each_member's_sign": {"agree": 3, "disagree": 0, "too_close_to_tell": 1}, "on_each_pair's_order": {"agree": 4, "disagree": 0}}, "HSE06+D3(BJ) against r²SCAN+rVV10": {"on_each_member's_sign": {"agree": 3, "disagree": 0}, "on_each_pair's_order": {"agree": 3, "disagree": 0}, "mean_difference": -0.24, "mean_absolute_difference_as_percent_of_the_mean_size": 46.5, "mean_absolute_difference_in_changes_between_members_as_percent_of_their_mean_size": 13.9}, "PBEsol against r²SCAN+rVV10": {"on_each_member's_sign": {"agree": 1, "disagree": 0, "too_close_to_tell": 1}, "on_each_pair's_order": {"agree": 1, "disagree": 0}, "mean_difference": -0.22, "mean_absolute_difference_as_percent_of_the_mean_size": 9.6, "mean_absolute_difference_in_changes_between_members_as_percent_of_their_mean_size": 7.4}, "rev-vdW-DF2 against r²SCAN+rVV10": {"on_each_member's_sign": {"agree": 2, "disagree": 0}, "on_each_pair's_order": {"agree": 1, "disagree": 0}, "mean_difference": -0.28, "mean_absolute_difference_as_percent_of_the_mean_size": 12.3, "mean_absolute_difference_in_changes_between_members_as_percent_of_their_mean_size": 3.7}}}, {"quantity": "binding of the last atom, against a lone adatom, in eV", "methods_and_checks": ["Slab DFT in our DFT code, on the lowest flat and heaped clusters that a search with learned potentials and DFT found. Each semilocal method relaxed those, and any hybrid's or VASP's values are single points. A positive binding is a gain. One that breaks or much stretches a bond of the slab counts as reacted, and is used only where no other was found, or where most clusters react. A cluster is heaped if an atom sits on top of others, or stands over 1.2 Å above one and clearly further from the slab, so an upright one counts. Any other is called flat, and can be tilted, puckered or even three-dimensional. Either may be a saddle. This method missed our own marks against measurements. In r²SCAN+rVV10, dimers' binding on metals had a median error of 47% (0.09 eV; always guessing the measured median gives 34%), too strong in 6 of 14, with the right sign in 10 of 11 changes over 0.1 eV. Lone atoms' binding, nearly all on metals, had a median error of 26% (0.53 eV; always guessing the measured median gives 15%), too strong in 21 of 26, with the right sign in 48 of 62 changes over 0.1 eV. Whether the flat cluster of six is the lower gave the observed wetting in 50 of 59 pairs, and wrongly said 'wets' in 9 and 'does not wet' in 0, while guessing that metals alone are wetted gets 50. No nitride, silica or passivated face was among these. The search can miss a form's lowest cluster, and the slab, its mesh or a sheet's cell can be too small. A search of twice the effort from another seed, on 25 random pairs whose surface mostly stays intact, ended over 0.1 eV lower for 8 of 129 structures and as much higher for 1 (by at most 1.2 eV, or 11% of that one's binding against free atoms). It found 6 forms that the first hadn't, and missed 3. With a denser mesh (and a metal one layer thicker) or a wider sheet, the binding per atom of 12 clusters of four against free atoms moved by at most 0.09 eV (2%). Heaped less flat moved by at most 0.11 eV (10% of its mean size), but for one case whose new search missed the lowest heap, by 2.0 eV."], "members": [{"member": "2 atoms", "note": "Its flat form's atoms differ in height by 1.3 Å, so that form isn't a level layer. Its heaped form reaches 1.5 Å deeper than the flat one, into the surface or a hollow of it, and so isn't a mound on top. Its own record lists doubts.", "r²SCAN+rVV10": -1.4, "PBEsol": -1.45, "rev-vdW-DF2": -1.35, "HSE06+D3(BJ)": -1.11}, {"member": "3 atoms", "note": "Its own record lists doubts.", "r²SCAN+rVV10": -0.6, "PBEsol": -0.74, "rev-vdW-DF2": -0.59}, {"member": "4 atoms", "note": "Its heaped form reaches 1.4 Å deeper than the flat one, into the surface or a hollow of it, and so isn't a mound on top. Its own record lists doubts.", "r²SCAN+rVV10": -0.72, "PBEsol": -0.26, "rev-vdW-DF2": -0.59}, {"member": "5 atoms", "note": "Its flat form's atoms differ in height by 1.1 Å, so that form isn't a level layer. A reacted structure lies 0.6 eV lower in r²SCAN+rVV10. Its own record lists doubts.", "r²SCAN+rVV10": -1.42}, {"member": "6 atoms", "note": "Its flat form's atoms differ in height by 1.5 Å, so that form isn't a level layer. Its heaped form reaches 1.4 Å deeper than the flat one, into the surface or a hollow of it, and so isn't a mound on top. A reacted structure lies 1.9 eV lower in r²SCAN+rVV10. Its own record lists doubts.", "r²SCAN+rVV10": -1.9}], "agreement": {"margin": 0.05, "all methods": {"on_each_member's_sign": {"agree": 3, "disagree": 0}, "on_each_pair's_order": {"agree": 2, "disagree": 1}}, "PBEsol against r²SCAN+rVV10": {"on_each_member's_sign": {"agree": 3, "disagree": 0}, "on_each_pair's_order": {"agree": 2, "disagree": 1}, "mean_difference": 0.09, "mean_absolute_difference_as_percent_of_the_mean_size": 23.9, "mean_absolute_difference_in_changes_between_members_as_percent_of_their_mean_size": 75.0}, "rev-vdW-DF2 against r²SCAN+rVV10": {"on_each_member's_sign": {"agree": 3, "disagree": 0}, "on_each_pair's_order": {"agree": 2, "disagree": 0, "too_close_to_tell": 1}, "mean_difference": 0.0633, "mean_absolute_difference_as_percent_of_the_mean_size": 7.0, "mean_absolute_difference_in_changes_between_members_as_percent_of_their_mean_size": 15.0}}}, {"quantity": "energy per atom over the bulk metal, in eV", "methods_and_checks": ["Slab DFT in our DFT code, on the lowest flat and heaped clusters that a search with learned potentials and DFT found. Each semilocal method relaxed those, and any hybrid's or VASP's values are single points. A positive binding is a gain. One that breaks or much stretches a bond of the slab counts as reacted, and is used only where no other was found, or where most clusters react. A cluster is heaped if an atom sits on top of others, or stands over 1.2 Å above one and clearly further from the slab, so an upright one counts. Any other is called flat, and can be tilted, puckered or even three-dimensional. Either may be a saddle. This method missed our own marks against measurements. In r²SCAN+rVV10, dimers' binding on metals had a median error of 47% (0.09 eV; always guessing the measured median gives 34%), too strong in 6 of 14, with the right sign in 10 of 11 changes over 0.1 eV. Lone atoms' binding, nearly all on metals, had a median error of 26% (0.53 eV; always guessing the measured median gives 15%), too strong in 21 of 26, with the right sign in 48 of 62 changes over 0.1 eV. Whether the flat cluster of six is the lower gave the observed wetting in 50 of 59 pairs, and wrongly said 'wets' in 9 and 'does not wet' in 0, while guessing that metals alone are wetted gets 50. No nitride, silica or passivated face was among these. The search can miss a form's lowest cluster, and the slab, its mesh or a sheet's cell can be too small. A search of twice the effort from another seed, on 25 random pairs whose surface mostly stays intact, ended over 0.1 eV lower for 8 of 129 structures and as much higher for 1 (by at most 1.2 eV, or 11% of that one's binding against free atoms). It found 6 forms that the first hadn't, and missed 3. With a denser mesh (and a metal one layer thicker) or a wider sheet, the binding per atom of 12 clusters of four against free atoms moved by at most 0.09 eV (2%). Heaped less flat moved by at most 0.11 eV (10% of its mean size), but for one case whose new search missed the lowest heap, by 2.0 eV."], "members": [{"member": "2 atoms", "note": "Its flat form's atoms differ in height by 1.3 Å, so that form isn't a level layer. Its heaped form reaches 1.5 Å deeper than the flat one, into the surface or a hollow of it, and so isn't a mound on top. Its own record lists doubts.", "r²SCAN+rVV10": 0.66, "PBEsol": 0.7, "rev-vdW-DF2": 0.62}, {"member": "3 atoms", "note": "Its own record lists doubts.", "r²SCAN+rVV10": 0.63, "PBEsol": 0.71, "rev-vdW-DF2": 0.59}, {"member": "4 atoms", "note": "Its heaped form reaches 1.4 Å deeper than the flat one, into the surface or a hollow of it, and so isn't a mound on top. Its own record lists doubts.", "r²SCAN+rVV10": 0.64, "PBEsol": 0.59, "rev-vdW-DF2": 0.58}, {"member": "5 atoms", "note": "Its flat form's atoms differ in height by 1.1 Å, so that form isn't a level layer. A reacted structure lies 0.6 eV lower in r²SCAN+rVV10. Its own record lists doubts.", "r²SCAN+rVV10": 0.79}, {"member": "6 atoms", "note": "Its flat form's atoms differ in height by 1.5 Å, so that form isn't a level layer. Its heaped form reaches 1.4 Å deeper than the flat one, into the surface or a hollow of it, and so isn't a mound on top. A reacted structure lies 1.9 eV lower in r²SCAN+rVV10. Its own record lists doubts.", "r²SCAN+rVV10": 0.97, "PBEsol": 1.02, "rev-vdW-DF2": 0.93}], "agreement": {"margin": 0.04, "all methods": {"on_each_member's_sign": {"agree": 4, "disagree": 0}, "on_each_pair's_order": {"agree": 3, "disagree": 0, "too_close_to_tell": 3}}, "PBEsol against r²SCAN+rVV10": {"on_each_member's_sign": {"agree": 4, "disagree": 0}, "on_each_pair's_order": {"agree": 3, "disagree": 0, "too_close_to_tell": 3}, "mean_difference": 0.03, "mean_absolute_difference_as_percent_of_the_mean_size": 7.6, "mean_absolute_difference_in_changes_between_members_as_percent_of_their_mean_size": 38.5}, "rev-vdW-DF2 against r²SCAN+rVV10": {"on_each_member's_sign": {"agree": 4, "disagree": 0}, "on_each_pair's_order": {"agree": 3, "disagree": 0, "too_close_to_tell": 3}, "mean_difference": -0.045, "mean_absolute_difference_as_percent_of_the_mean_size": 6.2, "mean_absolute_difference_in_changes_between_members_as_percent_of_their_mean_size": 5.8}}}]}